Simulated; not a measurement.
{"property": "wetting of a surface by a metal: the energies of its first pseudomorphic layers", "metal": "Ru", "substrate": "bare TiC(100)", "series": ["Whole layers on bare TiC(100), by the metal", "Whole layers of Ru, by the substrate"], "slab": "The slab was cut from the bulk crystal, with 4 atomic layers. The lowest 2 are held at the bulk's places. Its cell has 8 atoms. ", "method": "Plane-wave PAW DFT, with a dipole correction, a 16×16 k-mesh shifted off Γ and 0.15 eV of Gaussian smearing, from which the energies are extrapolated to none. r²SCAN+rVV10 (cutoff 450 eV) chose the structures. PBEsol (420 eV), rev-vdW-DF2 (420 eV) and RPBE (420 eV) relaxed those again wherever they give a value, with no wider search. All are on r²SCAN+rVV10's lattice. In the DFT code each final energy had a search for lower electronic states with collinear spins, which doesn't try every magnetic order. There is no spin–orbit, zero-point or thermal term, and no vibrations were calculated. The free atom is in each method's lowest state, which needn't be the real atom's.", "search": "Each layer has one atom in the face's smallest cell. It was relaxed from several symmetric places on each of the lowest stacks so far. Each method then relaxed the best again from a shifted start with no symmetry, while the other places may be saddles. The face's smallest cell allows nothing with a longer period, such as a slightly denser or looser layer, a dislocation, a ripple, or an alloy or antiferromagnetic order within a layer, any of which could lie lower. The clean face is unreconstructed too, which favours wetting where the real one reconstructs.", "definitions": "A layer's energy is the best stack's with it less the best without it, for each atom, over the unstrained bulk metal. If the first is negative, a whole layer is lower than large islands on this bare surface, so the metal wets it in equilibrium. If it's positive, this pseudomorphic layer alone doesn't wet.", "known_errors": "This method missed our own mark against measurements. In r²SCAN+rVV10 the first layer's sign gave the observed growth in 29 of 35 pairs, and wrongly said 'wets' in 1 and 'does not wet' in 5, while guessing that metals alone are wetted gets 29. Most of the latter misses are cobalt's. Real growth needn't be in equilibrium, and no nitride or carbide was among those pairs. On twelve of their own faces, metals' layers, which should be zero, were within 0.04 eV of it (about 1% of their cohesive energies). The smallest cell can hold a layer that isn't stable. ", "layers'_energies_over_the_bulk_metal_eV": {"layer 1": {"r²SCAN+rVV10": 1.34, "PBEsol": 1.26, "rev-vdW-DF2": 1.16, "RPBE": 1.08}, "layer 2": {"r²SCAN+rVV10": -0.13, "PBEsol": 0.05, "rev-vdW-DF2": 0.03, "RPBE": -0.03}, "layer 3": {"r²SCAN+rVV10": 0.62, "PBEsol": 0.71, "rev-vdW-DF2": 0.67, "RPBE": 0.61}}, "agreement_on_the_sign": {"layer 1": "all 4 methods agree", "layer 2": "the methods disagree", "layer 3": "all 4 methods agree"}, "first_layer's_change_of_the_surface_energy_J_per_m2": {"r²SCAN+rVV10": 2.3, "PBEsol": 2.17, "rev-vdW-DF2": 2.0, "RPBE": 1.86}, "first_layer's_binding_against_free_atoms_eV": {"r²SCAN+rVV10": 5.33, "PBEsol": 6.51, "rev-vdW-DF2": 6.0, "RPBE": 4.89}, "free_atom's_unpaired_electrons": {"r²SCAN+rVV10": 4.0, "PBEsol": 4.0, "rev-vdW-DF2": 4.0, "RPBE": 4.0}, "bulk_metal_cohesive_energy_eV": {"r²SCAN+rVV10": 6.67, "PBEsol": 7.77, "rev-vdW-DF2": 7.16, "RPBE": 5.98}, "in_r²SCAN+rVV10": {"surface_cell_ang": [[2.542, -1.695], [1.695, 2.542]], "bulk_metal": "hcp, with a = 2.697 Å and c = 4.253 Å", "principal_strains_of_the_layers_percent": {"against bcc (100) at the same volume per atom": [2.1, 2.1]}, "clean_slab": {"work_function_eV": 4.52}, "with 1 layer": {"neighbours_beneath_from_the_first_layer_up": ["1 C at 1.87 Å, and straight above C at a depth of 1.87 Å"], "top_layer's_other_places_over_this_one_eV": {"2 C at 2.15 Å and 2 Ti at 2.45 Å": 0.58, "1 Ti at 2.46 Å, and straight above Ti at a depth of 2.46 Å": 2.09}, "bader_charges_from_the_first_layer_up_e": [-0.19], "Hirshfeld_moments_from_the_first_layer_up_muB": [0.0], "top_layer's_d_band_centre_within_-10_to_8_eV_of_the_Fermi_level_eV": -0.99, "work_function_eV": 3.73, "atoms_ang": ["Ti 0.000 0.000 2.000", "C 2.118 0.424 2.000", "C 0.000 0.000 4.160", "Ti 2.118 0.424 4.160", "Ti 0.000 0.000 6.302", "C 2.118 0.424 6.307", "Ti 2.118 0.424 8.434", "C 0.000 0.000 8.439", "Ru 0.000 0.000 10.312"]}, "with 2 layers": {"neighbours_beneath_from_the_first_layer_up": ["1 C at 2.01 Å, and straight above C at a depth of 2.01 Å", "4 Ru at 2.54 Å, and straight above Ti at a depth of 3.39 Å"], "bader_charges_from_the_first_layer_up_e": [0.0, -0.06], "Hirshfeld_moments_from_the_first_layer_up_muB": [0.53, 1.33], "top_layer's_d_band_centre_within_-10_to_8_eV_of_the_Fermi_level_eV": -1.45, "work_function_eV": 4.69, "atoms_ang": ["Ti 0.000 0.000 2.000", "C 2.118 0.424 2.000", "C 0.000 0.000 4.160", "Ti 2.118 0.424 4.160", "Ti 0.000 0.000 6.301", "C 2.118 0.424 6.313", "Ti 2.118 0.424 8.415", "C 0.000 0.000 8.459", "Ru 0.000 0.000 10.469", "Ru 2.118 0.424 11.804"]}, "with 3 layers": {"neighbours_beneath_from_the_first_layer_up": ["1 C at 1.97 Å, and straight above C at a depth of 1.97 Å", "4 Ru at 2.66 Å, and straight above Ti at a depth of 3.54 Å", "4 Ru at 2.55 Å and 1 Ru at 2.92 Å, and straight above Ru at a depth of 2.92 Å"], "bader_charges_from_the_first_layer_up_e": [-0.1, 0.07, -0.07], "Hirshfeld_moments_from_the_first_layer_up_muB": [0.08, 1.03, 1.2], "top_layer's_d_band_centre_within_-10_to_8_eV_of_the_Fermi_level_eV": -1.3, "work_function_eV": 4.26, "atoms_ang": ["Ti 0.000 0.000 2.000", "C 2.118 0.424 2.000", "C 0.000 0.000 4.160", "Ti 2.118 0.424 4.160", "Ti 0.000 0.000 6.309", "C 2.118 0.424 6.313", "Ti 2.118 0.424 8.423", "C 0.000 0.000 8.438", "Ru 0.000 0.000 10.412", "Ru 2.118 0.424 11.964", "Ru 4.237 0.847 13.328"]}}, "run_times": ["r²SCAN+rVV10 relaxation of a clean slab (8 atoms): 42 s on 16 vCPUs (AMD EPYC).", "r²SCAN+rVV10 relaxation of whole layers, with the search for lower states, in the DFT code, 8 runs (9 to 11 atoms): 81 to 661 s each on 8 vCPUs (AMD EPYC).", "r²SCAN+rVV10 relaxation of whole layers from a shifted start, with no symmetry, in the DFT code, 7 runs (9 to 11 atoms): 36 to 167 s each on 8 vCPUs (AMD EPYC).", "PBEsol relaxation of a clean slab (8 atoms): 7 s on 16 vCPUs (AMD EPYC).", "PBEsol relaxation of whole layers, with the search for lower states, in the DFT code, 3 runs (9 to 11 atoms): 25 to 49 s each on 8 vCPUs (AMD EPYC).", "PBEsol relaxation of whole layers from a shifted start, with no symmetry, in the DFT code, 3 runs (9 to 11 atoms): 32 to 70 s each on 8 vCPUs (AMD EPYC).", "rev-vdW-DF2 relaxation of a clean slab (8 atoms): 9 s on 16 vCPUs (AMD EPYC).", "rev-vdW-DF2 relaxation of whole layers, with the search for lower states, in the DFT code, 3 runs (9 to 11 atoms): 32 to 128 s each on 8 vCPUs (AMD EPYC).", "rev-vdW-DF2 relaxation of whole layers from a shifted start, with no symmetry, in the DFT code, 3 runs (9 to 11 atoms): 27 to 88 s each on 8 vCPUs (AMD EPYC).", "RPBE relaxation of a clean slab (8 atoms): 9 s on 16 vCPUs (AMD EPYC).", "RPBE relaxation of whole layers, with the search for lower states, in the DFT code, 3 runs (9 to 11 atoms): 36 to 49 s each on 8 vCPUs (AMD EPYC).", "RPBE relaxation of whole layers from a shifted start, with no symmetry, in the DFT code, 3 runs (9 to 11 atoms): 21 to 54 s each on 8 vCPUs (AMD EPYC).", "r²SCAN+rVV10 single point of a clean slab, with the search for lower states, in the DFT code (8 atoms): 41 s on 16 vCPUs (AMD EPYC).", "r²SCAN+rVV10 states of a free atom in the DFT code (1 atoms): 40 s on 8 vCPUs (AMD EPYC).", "r²SCAN+rVV10 relaxation of a bulk metal in the DFT code (2 atoms): 12 s on 8 vCPUs (AMD EPYC).", "PBEsol single point of a clean slab, with the search for lower states, in the DFT code (8 atoms): 27 s on 16 vCPUs (AMD EPYC).", "PBEsol states of a free atom in the DFT code (1 atoms): 14 s on 8 vCPUs (AMD EPYC).", "PBEsol relaxation of a bulk metal in the DFT code (2 atoms): 8 s on 8 vCPUs (AMD EPYC).", "rev-vdW-DF2 single point of a clean slab, with the search for lower states, in the DFT code (8 atoms): 26 s on 16 vCPUs (AMD EPYC).", "rev-vdW-DF2 states of a free atom in the DFT code (1 atoms): 24 s on 8 vCPUs (AMD EPYC).", "rev-vdW-DF2 relaxation of a bulk metal in the DFT code (2 atoms): 9 s on 8 vCPUs (AMD EPYC).", "RPBE single point of a clean slab, with the search for lower states, in the DFT code (8 atoms): 24 s on 16 vCPUs (AMD EPYC).", "RPBE states of a free atom in the DFT code (1 atoms): 16 s on 8 vCPUs (AMD EPYC).", "RPBE relaxation of a bulk metal in the DFT code (2 atoms): 8 s on 8 vCPUs (AMD EPYC)."]}